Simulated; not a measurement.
{"formula": "FrAgPS3", "space_group": "C2/m", "property": "relaxed structure and formation energy", "method": {"name": "r²SCAN+rVV10", "program": "dft", "known_error": "On compounds with a large volume per atom in our tests, it missed measured formation enthalpies by 0.06 eV per atom and volumes by 1.7% on average."}, "notes": ["A learned potential took the relaxation's first steps, and DFT finished it. No distortion of lower symmetry was looked for, except any that an order of spins or orbitals brings, so the crystal may be unstable against one.", "The values with spin–orbit coupling rest on a further run, with no atom moved. All the others leave it out.", "The hull is built from a list of measured and predicted phases of these elements, in the same method. Most of those were relaxed by a learned potential and then loosely by DFT, which in a few left the potential's cell as it was.", "A label such as S1 counts that element's sites, in the structure's order.", "Our list of phases has no other structure of this formula, so none was compared.", "Nearly all the compounds of Fr from which the hull is built are copies of like elements' compounds, so a missing competing phase is likelier than usual.", "Francium has no stable isotope, so this crystal is radioactive.", "r²SCAN+rVV10 puts Cu's and Ag's filled d levels too high, so such a compound's gap is typically 0.6 to 1.1 eV too narrow, and can close."], "structure": {"cell": {"a": 12.738, "b": 7.204, "c": 7.921, "beta": 108.91}, "sites": [["Fr", "4i", 0.1952, 0, 0.7229], ["Ag", "4g", 0, 0.2653, 0], ["P", "4i", 0.4811, 0, 0.3503], ["S", "4i", 0.3182, 0, 0.2266], ["S", "8j", 0.0615, 0.2625, 0.3146]], "relaxed_in": "r²SCAN+rVV10", "before_relaxation": {"source": "a guess, made by putting other elements into another crystal's structure, with its cell estimated from like compounds, by learned potentials and a fit to DFT's volumes", "space_group": "C2/m", "cell": {"a": 13.009, "b": 7.249, "c": 8, "beta": 108.9}, "sites": [["Fr", "4i", 0.1988, 0, 0.7227], ["Ag", "4g", 0, 0.2603, 0], ["P", "4i", 0.4804, 0, 0.3501], ["S", "4i", 0.3193, 0, 0.2286], ["S", "8j", 0.0595, 0.2611, 0.3132]]}}, "values": {"formation_energy_eV_per_atom": -0.693, "energy_above_hull_meV_per_atom": 0, "band_gap_eV": 2.36, "gap_is_direct": true, "least_direct_gap_eV": 2.36, "density_g_per_cm3": 4.42, "volume_Å3_per_atom": 28.65, "magnetic_order": "none", "formation_energy_with_spin_orbit_eV_per_atom": -0.693, "band_gap_with_spin_orbit_eV": 2.35, "least_direct_gap_with_spin_orbit_eV": 2.35, "dimensions_of_bonding": 3, "is_polar": false, "nearest_neighbours_Å": {"P–S": 1.99, "Ag–S": 2.36, "Fr–S": 3.63}, "neighbours": {"Fr": "9 S at 3.63 to 3.78 Å", "Ag": "2 S at 2.36 Å (179° apart)", "P": "3 S (1 at 1.99 and 2 at 2.06 Å) and 1 P at 2.26 Å", "S1": "1 P at 1.99 Å and 3 Fr (2 at 3.63 and 1 at 3.78 Å)", "S2": "1 P at 2.06 Å, 1 Ag at 2.36 Å (P–S–Ag 97°) and 3 Fr (1 at 3.64, 1 at 3.66 and 1 at 3.71 Å)"}, "shortest_distances_of_other_pairs_Å": {"Ag–Ag": 3.38, "Fr–P": 4.18}, "lowest_mixture_of_other_formulas": [{"formula": "Fr2P2S6", "space_group": "Immm", "share_of_atoms": 0.833, "formation_energy_eV_per_atom": -0.819, "structure_is_by_analogy": true}, {"formula": "Ag", "share_of_atoms": 0.167}], "energy_above_that_mixture_meV_per_atom": -10}, "notes_on_the_results": {"notes": ["The formation energy is relative to bcc Fr (a calculated form, as the solid has never been made), fcc Ag, black P (measured enthalpies usually start from red P or else from white P, which lies higher) and orthorhombic S₈.", "The relaxed crystal is itself among the listed phases, one built by analogy with a form of CsAgPS₃.", "No moments survive from a start with parallel spins.", "The band gap is direct, at the zone-boundary point k = (0, 0, 0.5). Here k is in the reciprocal axes of the conventional cell."]}, "run_times": {"relaxation_and_ground_state": ["The learned potential PET-MAD, first guess at the structure, which DFT may not use (12 atoms): 18 s on 4 vCPUs (AMD EPYC).", "r²SCAN+rVV10 single point, 2 runs (12 atoms): 33 s (3×3×3 k-mesh) and 68 s (30 k-points, spin-polarised) on 4 vCPUs (Intel Xeon).", "r²SCAN+rVV10 single point (12 atoms, 100 k-points): 19 s on 16 vCPUs (Intel Xeon).", "r²SCAN+rVV10 relaxation (12 atoms, 30 k-points, 8 steps): 70 s on 16 vCPUs (Intel Xeon).", "r²SCAN+rVV10 single point with band energies, 2 runs (12 atoms, 30 k-points): 13 s (bands at 28 k-points) and 22 s (bands at 75 k-points) on 16 vCPUs (Intel Xeon).", "r²SCAN+rVV10 single point with band energies (12 atoms, 30 k-points, bands at 11 k-points): 29 s on 4 vCPUs (Intel Xeon).", "r²SCAN+rVV10+SOC single point with band energies (12 atoms, 3×3×3 k-mesh, bands at 12 k-points): 47 s on 16 vCPUs (Intel Xeon).", "Together these used 55 vCPU-minutes."]}}